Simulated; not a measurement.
{"material": "Fm-3m GeTe(110) on I-42d CuAlS₂(110)", "family": "junctions of semiconductors and insulators", "design": {"substrate": "CuAlS2", "film": "GeTe Fm-3m", "fit": 1}, "method": "One abrupt interface between two stoichiometric slabs in vacuum, at 0 K, with the film strained to the substrate. Indices are on the axes of each space group's standard setting. Each crystal was relaxed beforehand in r²SCAN+rVV10 in VASP. The learned potential PET-MAD ranked its faces and endings, and with D3 chose the arrangement, and but for magnetic metals and some other magnets set the film's thinning and inner displacements and each slab's far face, which DFT holds as they are. r²SCAN+rVV10 in our DFT code (PAW, 480 eV, dipole correction) relaxed up to 6 Å on each side of the interface, and the same atoms of each slab alone, for up to three pairs of endings. The values are those of the pair with the highest work of separation less the cost of its two cuts, which is the potential's less what the bare slabs gain in DFT. Band edges are those of the unstrained bulk crystals in HSE06, plus any spin–orbit shift from r²SCAN in VASP, lined up by the atoms' potentials in each slab's middle, and followed to the interface along any field there.", "check_against_measurements": {"summary": "The valence offsets were compared with published measurements on 103 pairs, whatever face was measured, and the conduction offsets on 40, many of them derived from measured gaps. They were 0.91 and 0.93 eV off (root mean square). Half of the valence offsets were within 0.38 eV, but 19 missed by over 1 eV, and the worst by 3.9 eV. Sorted afterwards, those with a face that is said to be made neutral by a partly filled plane, or with a warning of a field, did no better than predicting no change, and those with a gap of over 6 eV were about 1.2 eV off. The work and the dipole are unchecked. About a fifth of the library was added after this comparison: most of its magnets, ordered alloys and semimetals, every crystal of over 24 atoms, and those with Pr, Nd or a noble gas.", "properties": {"valence offset": {"bar": "missed, with a mean error in a change of 0.92 eV, against a bar of 0.35 and 1.76 for predicting no change", "least_change_taken_as_resolved": "0.95 eV"}, "conduction offset": {"bar": "missed, with a mean error in a change of 0.70 eV, against a bar of 0.35 and 1.42 for predicting no change", "least_change_taken_as_resolved": "0.95 eV"}}}, "known_limit": "Our DFT code often warns that a k-mesh, which is shifted off Γ, lacks the crystal's symmetry. For 107 bulk crystals with that warning, the HSE06 gaps were within 0.1 eV of VASP's. Its effect on the slabs is untested.", "warnings": ["Spin–orbit coupling may close or invert GeTe's gap, which these edges don't allow for, so they may be out by a few tenths of an eV.", "Nothing tests how far the two crystals would react in time, or whether this interface could be grown. Other faces, endings or oxygen contents can give very different values."], "substrate": {"formula": "CuAlS2", "space_group": "I-42d", "lattice_lengths_A": [5.277, 5.277, 10.446], "face": "(110)", "cells_in_the_ending": 1, "outer_planes_before_relaxing": "CuAlS₂, CuAlS₂ at 1.9 Å", "on_the_relaxed_bare_face": "each element's outermost atom lies at a depth of 0.0 Å for S, 0.9 Å for Cu and 0.9 Å for Al", "hse06_gap_eV": 3.14, "r2scan_rvv10_gap_without_spin_orbit_coupling_eV": 2.24, "spin_orbit_coupling_included": true, "bare_ionisation_energy_eV": 6.41, "bare_electron_affinity_eV": 3.27}, "film": {"formula": "GeTe", "space_group": "Fm-3m", "lattice_lengths_A": [5.945, 5.945, 5.945], "face": "(110)", "cells_in_the_ending": 1, "outer_planes_before_relaxing": "GeTe, GeTe at 2.1 Å", "on_the_relaxed_bare_face": "each element's outermost atom lies at a depth of 0.0 Å for Te and 0.2 Å for Ge", "note": "The lattice lengths are the unstrained crystal's, and the bare levels the strained film's.", "hse06_gap_eV": 0.28, "r2scan_rvv10_gap_without_spin_orbit_coupling_eV": 0.12, "spin_orbit_coupling_included": true, "bare_ionisation_energy_eV": 4.59, "bare_electron_affinity_eV": 4.31}, "fit": "3 cells of GeTe(110) on 2 of CuAlS₂(110), with [1-1-2] along [1-10], in 78.0 Å² and 146 atoms; the film is strained by +2.5% and +1.5% in the plane and −1.0% along its normal", "values": {"valence_offset_eV": 1.24, "conduction_offset_eV": -1.61, "work_of_separation_J_per_m2": 0.43, "shortest_distance_across_A": 2.49, "interface_dipole_eV": -0.58, "alignment": "straddling (type I), with the lower conduction edge in GeTe and the higher valence edge in GeTe"}, "standard_errors": {}, "definitions": {"valence_offset_eV": "The film's valence edge less the substrate's.", "conduction_offset_eV": "The film's conduction edge less the substrate's.", "work_of_separation_J_per_m2": "The energy to part the interface into two relaxed slabs, with the film still strained.", "shortest_distance_across_A": "The shortest distance between an atom of the substrate and one of the film.", "interface_dipole_eV": "How far joining raises the film's levels against the substrate's, from where a common vacuum level puts them."}, "search": ["the learned potential PET-MAD, with D3's dispersion, relaxed 32 placings, and has a work of separation of 0.46 J/m² for this one", "CuAlS₂ ends, before relaxing and in one cell of its face, in CuAlS₂, CuAlS₂ at 1.9 Å", "GeTe ends, before relaxing and in one cell of its face, in GeTe, GeTe at 2.1 Å"], "other_endings": [], "bonding": "shortest distance across 2.49 Å (Ge–S, the film's atom first); contacts within 1.17 times their covalent radii and 0.7 Å of both atoms' shortest: Ge–S 1.3 per nm² at 2.49 Å, Te–Al 2.6 per nm² at 2.68–2.73 Å", "structure": {"cell_A": [[4.338, 6.073, 0.0], [-8.5, 6.073, 0.0], [0.0, 0.0, 53.76]], "symbols": "S Cu Al S S Cu Al S S Cu Al S S Cu Al S S Cu Al S S Cu Al S S Cu Al S S Cu Al S S Cu Al S S Cu Al S S Cu Al S S Cu Al S S Cu Al S S Cu Al S S Cu Al S S Cu Al S S Cu Al S S Cu Al S S Cu Al S S Cu Al S Ge Te Ge Te Ge Te Ge Te Ge Te Ge Te Ge Te Ge Te Ge Te Ge Te Ge Te Ge Te Ge Te Ge Te Ge Te Ge Te Ge Te Ge Te Ge Te Ge Te Ge Te Ge Te Ge Te Ge Te Ge Te Ge Te Ge Te Ge Te Ge Te Ge Te Ge Te Ge Te Ge Te", "substrate_atoms": 80, "positions_from_the_learned_potential_A": [[-1.0, 5.33, 6.52], [-5.64, 6.25, 7.44], [-3.41, 9.49, 7.45], [-5.28, 8.42, 6.9], [0.04, 2.18, 8.71], [-1.89, 5.83, 8.55], [2.13, 3.02, 8.73], [2.25, 5.28, 8.8], [-5.29, 8.34, 10.59], [-3.12, 9.09, 10.55], [-5.27, 6.08, 10.59], [-0.98, 5.32, 10.62], [2.21, 5.33, 12.44], [2.17, 3.04, 12.46], [-2.08, 6.07, 12.46], [0.01, 2.26, 12.49], [-1.03, 5.29, 14.31], [-5.29, 6.07, 14.33], [-3.12, 9.11, 14.33], [-5.25, 8.37, 14.36], [0.04, 2.3, 16.17], [-2.08, 6.07, 16.2], [2.17, 3.04, 16.2], [2.18, 5.29, 16.22], [-5.28, 8.33, 18.04], [-3.12, 9.11, 18.06], [-5.29, 6.07, 18.06], [-1.0, 5.33, 18.09], [2.22, 5.32, 19.93], [-6.27, 9.08, 19.99], [-2.08, 6.09, 19.92], [0.05, 2.25, 19.89], [-0.96, 5.28, 21.71], [-5.14, 6.09, 21.88], [-3.13, 9.1, 21.79], [-5.28, 8.38, 21.95], [-0.15, 2.33, 23.55], [4.15, 6.18, 23.27], [1.97, 3.04, 23.73], [2.22, 5.26, 23.83], [-7.42, 5.33, 6.52], [0.78, 6.25, 7.44], [-1.33, 3.42, 7.45], [-3.2, 2.35, 6.9], [-2.04, 8.26, 8.71], [-3.97, 11.91, 8.55], [0.05, 9.09, 8.73], [-4.16, 5.28, 8.8], [1.13, 8.34, 10.59], [-1.04, 3.02, 10.55], [1.15, 6.08, 10.59], [-7.4, 5.32, 10.62], [-4.21, 5.33, 12.44], [0.09, 9.11, 12.46], [4.34, 6.07, 12.46], [-2.07, 8.33, 12.49], [-3.11, 11.37, 14.31], [1.13, 6.07, 14.33], [-1.04, 3.04, 14.33], [-3.17, 2.3, 14.36], [-2.04, 8.37, 16.17], [4.34, 6.07, 16.2], [0.09, 9.11, 16.2], [-4.24, 5.29, 16.22], [1.14, 8.33, 18.04], [-1.04, 3.04, 18.06], [1.13, 6.07, 18.06], [-7.42, 5.33, 18.09], [-4.21, 5.33, 19.92], [0.05, 9.1, 19.91], [-8.48, 6.07, 19.93], [-2.1, 8.34, 19.91], [-7.35, 5.29, 21.74], [1.25, 6.07, 21.91], [-1.08, 3.03, 21.67], [-3.2, 2.29, 21.78], [-1.95, 8.25, 23.46], [-2.5, 6.07, 23.11], [-4.24, 3.07, 23.65], [-4.4, 5.29, 23.9], [-3.01, 5.62, 46.99], [-2.98, 8.37, 47.24], [-0.84, 8.58, 45.39], [-0.87, 5.39, 45.19], [-3.01, 5.24, 42.8], [-2.97, 8.58, 42.87], [-0.84, 8.52, 40.86], [-0.87, 5.48, 40.86], [-3.01, 5.48, 38.78], [-2.98, 8.52, 38.78], [-0.84, 8.52, 36.7], [-0.87, 5.48, 36.7], [-3.01, 5.48, 34.62], [-2.98, 8.52, 34.62], [-0.84, 8.52, 32.54], [-0.87, 5.48, 32.54], [-2.87, 5.69, 30.46], [-2.91, 8.45, 30.55], [-0.9, 8.56, 28.0], [-0.91, 5.41, 28.41], [-3.09, 5.67, 26.24], [-3.13, 8.44, 26.38], [1.27, 5.62, 46.99], [-3.04, 2.29, 47.24], [-0.9, 2.51, 45.39], [3.41, 5.39, 45.19], [1.27, 5.24, 42.8], [-3.03, 2.51, 42.87], [-0.9, 2.45, 40.86], [3.41, 5.48, 40.86], [1.27, 5.48, 38.78], [-3.04, 2.45, 38.78], [-0.9, 2.45, 36.7], [3.41, 5.48, 36.7], [1.27, 5.48, 34.62], [-3.04, 2.45, 34.62], [-0.9, 2.45, 32.54], [3.41, 5.48, 32.54], [1.19, 5.7, 30.44], [-2.98, 2.38, 30.43], [-0.85, 2.62, 28.43], [3.46, 5.48, 27.95], [1.25, 5.62, 26.1], [-3.15, 2.31, 25.97], [-7.29, 5.62, 46.99], [1.24, 2.29, 47.24], [-5.12, 8.58, 45.39], [-5.15, 5.39, 45.19], [-7.29, 5.24, 42.8], [1.25, 2.51, 42.87], [-5.12, 8.52, 40.86], [-5.15, 5.48, 40.86], [-7.29, 5.48, 38.78], [1.24, 2.45, 38.78], [-5.12, 8.52, 36.7], [-5.15, 5.48, 36.7], [-7.29, 5.48, 34.62], [1.24, 2.45, 34.62], [-5.12, 8.52, 32.54], [-5.15, 5.48, 32.54], [-7.29, 5.65, 30.58], [1.13, 2.36, 30.48], [-4.98, 8.73, 28.29], [-5.25, 5.33, 28.02], [-7.26, 5.69, 26.09], [1.58, 2.34, 26.33]], "relaxed_positions_A": [[-1.0, 5.33, 6.52], [-5.64, 6.25, 7.44], [-3.41, 9.49, 7.45], [-5.28, 8.42, 6.9], [0.04, 2.18, 8.71], [-1.89, 5.83, 8.55], [2.13, 3.02, 8.73], [2.25, 5.28, 8.8], [-5.29, 8.34, 10.59], [-3.12, 9.09, 10.55], [-5.27, 6.08, 10.59], [-0.98, 5.32, 10.62], [2.21, 5.33, 12.44], [2.17, 3.04, 12.46], [-2.08, 6.07, 12.46], [0.01, 2.26, 12.49], [-1.03, 5.29, 14.31], [-5.29, 6.07, 14.33], [-3.12, 9.11, 14.33], [-5.25, 8.37, 14.36], [0.04, 2.3, 16.17], [-2.08, 6.07, 16.2], [2.17, 3.04, 16.2], [2.18, 5.29, 16.22], [-5.28, 8.33, 18.04], [-3.12, 9.11, 18.06], [-5.29, 6.07, 18.06], [-1.0, 5.33, 18.09], [2.22, 5.33, 19.93], [-6.28, 9.09, 20.0], [-2.07, 6.09, 19.92], [0.05, 2.25, 19.9], [-0.96, 5.29, 21.72], [-5.16, 6.08, 21.89], [-3.12, 9.1, 21.81], [-5.27, 8.38, 21.97], [-0.15, 2.34, 23.57], [4.17, 6.18, 23.34], [1.97, 3.06, 23.73], [2.21, 5.29, 23.84], [-7.42, 5.33, 6.52], [0.78, 6.25, 7.44], [-1.33, 3.42, 7.45], [-3.2, 2.35, 6.9], [-2.04, 8.26, 8.71], [-3.97, 11.91, 8.55], [0.05, 9.09, 8.73], [-4.16, 5.28, 8.8], [1.13, 8.34, 10.59], [-1.04, 3.02, 10.55], [1.15, 6.08, 10.59], [-7.4, 5.32, 10.62], [-4.21, 5.33, 12.44], [0.09, 9.11, 12.46], [4.34, 6.07, 12.46], [-2.07, 8.33, 12.49], [-3.11, 11.37, 14.31], [1.13, 6.07, 14.33], [-1.04, 3.04, 14.33], [-3.17, 2.3, 14.36], [-2.04, 8.37, 16.17], [4.34, 6.07, 16.2], [0.09, 9.11, 16.2], [-4.24, 5.29, 16.22], [1.14, 8.33, 18.04], [-1.04, 3.04, 18.06], [1.13, 6.07, 18.06], [-7.42, 5.33, 18.09], [-4.21, 5.34, 19.92], [0.05, 9.11, 19.91], [-8.48, 6.06, 19.94], [-2.11, 8.35, 19.92], [-7.36, 5.29, 21.76], [1.23, 6.07, 21.91], [-1.07, 3.03, 21.68], [-3.19, 2.3, 21.79], [-1.94, 8.26, 23.48], [-2.5, 6.08, 23.13], [-4.23, 3.07, 23.65], [-4.4, 5.3, 23.92], [-3.02, 5.57, 46.94], [-2.99, 8.31, 47.18], [-0.84, 8.53, 45.33], [-0.88, 5.33, 45.14], [-3.02, 5.18, 42.74], [-2.98, 8.53, 42.81], [-0.85, 8.46, 40.81], [-0.88, 5.43, 40.81], [-3.02, 5.43, 38.73], [-2.99, 8.46, 38.73], [-0.85, 8.46, 36.65], [-0.88, 5.43, 36.65], [-3.02, 5.43, 34.56], [-2.99, 8.46, 34.56], [-0.85, 8.46, 32.48], [-0.88, 5.43, 32.48], [-2.88, 5.69, 30.45], [-2.93, 8.44, 30.52], [-0.91, 8.56, 27.99], [-0.91, 5.42, 28.41], [-3.11, 5.68, 26.24], [-3.16, 8.43, 26.39], [1.26, 5.57, 46.94], [-3.05, 2.24, 47.18], [-0.9, 2.45, 45.33], [3.4, 5.33, 45.14], [1.26, 5.18, 42.74], [-3.04, 2.45, 42.81], [-0.91, 2.39, 40.81], [3.4, 5.43, 40.81], [1.26, 5.43, 38.73], [-3.05, 2.39, 38.73], [-0.91, 2.39, 36.65], [3.4, 5.43, 36.65], [1.26, 5.43, 34.56], [-3.05, 2.39, 34.56], [-0.91, 2.39, 32.48], [3.4, 5.43, 32.48], [1.18, 5.69, 30.4], [-3.01, 2.37, 30.38], [-0.86, 2.62, 28.43], [3.46, 5.49, 27.95], [1.24, 5.62, 26.11], [-3.17, 2.31, 25.99], [-7.29, 5.57, 46.94], [1.23, 2.24, 47.18], [-5.12, 8.53, 45.33], [-5.16, 5.33, 45.14], [-7.3, 5.18, 42.74], [1.24, 2.45, 42.81], [-5.13, 8.46, 40.81], [-5.16, 5.43, 40.81], [-7.3, 5.43, 38.73], [1.23, 2.39, 38.73], [-5.13, 8.46, 36.65], [-5.16, 5.43, 36.65], [-7.3, 5.43, 34.56], [1.23, 2.39, 34.56], [-5.13, 8.46, 32.48], [-5.16, 5.43, 32.48], [-7.31, 5.66, 30.54], [1.14, 2.36, 30.46], [-5.0, 8.74, 28.31], [-5.27, 5.34, 28.0], [-7.27, 5.72, 26.06], [1.59, 2.36, 26.35]], "largest_force_eV_per_A": 0.046}, "run_times": ["structure search with the learned potential PET-MAD and D3 (146 atoms): 253 s on 16 vCPUs (AMD EPYC).", "r²SCAN+rVV10 potentials and edges of a bulk crystal in our DFT code, 2 runs (2 to 8 atoms): 3 to 6 s each on 16 vCPUs (AMD EPYC).", "HSE06 band edges of a bulk crystal in our DFT code, 2 runs (2 to 8 atoms): 5 to 15 s each on 16 vCPUs (AMD EPYC).", "r²SCAN+rVV10 relaxation of a slab in our DFT code, 3 runs (66 to 146 atoms): 54 to 248 s each on 16 vCPUs (AMD EPYC, Intel Xeon).", "r²SCAN+rVV10 single point of a slab in our DFT code, 3 runs (66 to 146 atoms): 51 to 183 s each on 16 vCPUs (AMD EPYC, Intel Xeon)."]}